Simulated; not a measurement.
{"material": "I4mm Pb₂ZrTiO₆(100) [perovskite (110)] on Pm-3m CsPbF₃(110)", "family": "junctions of semiconductors and insulators", "design": {"substrate": "CsPbF3", "film": "Pb2ZrTiO6", "fit": 1}, "method": "One abrupt interface between two stoichiometric slabs in vacuum, at 0 K, with the film strained to the substrate. Indices are on the axes of each space group's standard setting. Each crystal was relaxed beforehand in r²SCAN+rVV10 in VASP. The learned potential PET-MAD ranked its faces and endings, and with D3 chose the arrangement, and but for magnetic metals and some other magnets set the film's thinning and inner displacements and each slab's far face, which DFT holds as they are. r²SCAN+rVV10 in our DFT code (PAW, 480 eV, dipole correction) relaxed up to 6 Å on each side of the interface, and the same atoms of each slab alone, for up to three pairs of endings. The values are those of the pair with the highest work of separation less the cost of its two cuts, which is the potential's less what the bare slabs gain in DFT. That pair's bare film is then compared, by its shape, with a table, made once beforehand, of the substrates that this library's calculations relaxed for the same cut of its face. Here the most like of them lies clearly above the lowest in a cell that tiles this one, of those with no more paired anions. So the film is also started from that lowest slab, strained to fit, and relaxed and run in the same way as the search's. It ends 0.13 J/m² lower, so the work of separation, the film's bare levels and the dipole are that film's. The field that carries the film's band edges to the interface in the joined cell is still fitted with the search's own film. Band edges are those of the unstrained bulk crystals in HSE06, plus any spin–orbit shift, lined up by the atoms' potentials in each slab's middle, and followed to the interface along any field there. The spin–orbit shifts of CsPbF₃ and Pb₂ZrTiO₆ are HSE06's own, on that build. They're how far the whole zone's edges move, against the mean potential, when the coupling is turned on.", "check_against_measurements": {"summary": "The valence offsets were compared with published measurements on 103 pairs, whatever face was measured, and the conduction offsets on 40, many of them derived from measured gaps. They were 0.91 and 0.93 eV off (root mean square). Half of the valence offsets were within 0.38 eV, but 19 missed by over 1 eV, and the worst by 3.9 eV. Sorted afterwards, those with a face that is said to be made neutral by a partly filled plane, or with a warning of a field, did no better than predicting no change, and those with a gap of over 6 eV were about 1.2 eV off. The work and the dipole are unchecked. About a fifth of the library was added after this comparison: most of its magnets, ordered alloys and semimetals, every crystal of over 24 atoms, and those with Pr, Nd or a noble gas.", "properties": {"valence offset": {"bar": "missed, with a mean error in a change of 0.92 eV, against a bar of 0.35 and 1.76 for predicting no change", "least_change_taken_as_resolved": "0.95 eV"}, "conduction offset": {"bar": "missed, with a mean error in a change of 0.70 eV, against a bar of 0.35 and 1.42 for predicting no change", "least_change_taken_as_resolved": "0.95 eV"}}}, "known_limit": "Our DFT code often warns that a k-mesh, which is shifted off Γ, lacks the crystal's symmetry. For 107 bulk crystals with that warning, the HSE06 gaps were within 0.1 eV of VASP's. Its effect on the slabs is untested.", "warnings": ["Pb₂ZrTiO₆ is a small ordered cell, which stands for a crystal whose mixed atoms are usually disordered. Its gap and band edges may differ from a random one's by a few tenths of an eV.", "Nothing tests how far the two crystals would react in time, or whether this interface could be grown. Other faces, endings or oxygen contents can give very different values."], "caution": "Some of these results are doubtful; see the notes after them.", "substrate": {"formula": "CsPbF3", "space_group": "Pm-3m", "lattice_lengths_A": [4.801, 4.801, 4.801], "face": "(110)", "cells_in_the_ending": 1, "outer_planes_before_relaxing": "F, CsPbF at 1.7 Å (the cut goes through a plane of F₂, and leaves it partly filled, with F)", "on_the_relaxed_bare_face": "each element's outermost atom lies at a depth of 0.0 Å for F, 0.7 Å for Pb and 1.0 Å for Cs", "hse06_gap_eV": 2.59, "r2scan_rvv10_gap_without_spin_orbit_coupling_eV": 3.04, "spin_orbit_coupling_included": true, "bare_ionisation_energy_eV": 4.84, "bare_electron_affinity_eV": 2.25}, "film": {"formula": "Pb2ZrTiO6", "space_group": "I4mm", "lattice_lengths_A": [5.683, 5.683, 8.287], "face": "(100)", "cells_in_the_ending": 1, "outer_planes_before_relaxing": "O₂, Pb₂ZrTiO₂ at 1.5 Å, O₄ at 2.9 Å (the cut goes through a plane of O₄, and leaves it partly filled, with O₂)", "on_the_relaxed_bare_face": "each element's outermost atom lies at a depth of 0.0 Å for Pb, 0.3 Å for O, 1.7 Å for Zr and 2.2 Å for Ti", "note": "The lattice lengths are the unstrained crystal's, and the bare levels the strained film's.", "hse06_gap_eV": 3.11, "r2scan_rvv10_gap_without_spin_orbit_coupling_eV": 2.58, "spin_orbit_coupling_included": true, "bare_ionisation_energy_eV": 5.5, "bare_electron_affinity_eV": 2.39}, "fit": "2 cells of Pb₂ZrTiO₆(100) on 3 of CsPbF₃(110), with [001] along [1-11], in 97.8 Å² and 230 atoms; the film is strained by +3.5% and +0.4% in the plane and −1.0% along its normal", "values": {"valence_offset_eV": -0.38, "conduction_offset_eV": 0.14, "work_of_separation_J_per_m2": 0.8, "shortest_distance_across_A": 2.09, "interface_dipole_eV": 0.28, "alignment": "between types I and II, as the two conduction edges are nearly level"}, "standard_errors": {}, "definitions": {"valence_offset_eV": "The film's valence edge less the substrate's.", "conduction_offset_eV": "The film's conduction edge less the substrate's.", "work_of_separation_J_per_m2": "The energy to part the interface into two relaxed slabs, with the film still strained.", "shortest_distance_across_A": "The shortest distance between an atom of the substrate and one of the film.", "interface_dipole_eV": "How far joining raises the film's levels against the substrate's, from where a common vacuum level puts them."}, "search": ["the learned potential PET-MAD, with D3's dispersion, relaxed 32 placings, and has a work of separation of 0.94 J/m² for this one, against its own bare slabs", "CsPbF₃ ends, before relaxing and in one cell of its face, in F, CsPbF at 1.7 Å (the cut goes through a plane of F₂, and leaves it partly filled, with F)", "Pb₂ZrTiO₆ ends, before relaxing and in one cell of its face, in O₂, Pb₂ZrTiO₂ at 1.5 Å, O₄ at 2.9 Å (the cut goes through a plane of O₄, and leaves it partly filled, with O₂)", "Pb₂ZrTiO₆'s indices are on its ordered cell's axes, and its (100) is the (110) face of its parent perovskite"], "other_endings": [], "bonding": "shortest distance across 2.09 Å (Zr–F, the film's atom first); contacts within 1.17 times their covalent radii and 0.7 Å of both atoms' shortest: Zr–F 2.0 per nm² at 2.09–2.18 Å, Ti–F 1.0 per nm² at 2.11 Å, O–Pb 2.0 per nm² at 2.35–2.42 Å, Pb–F 1.0 per nm² at 2.35 Å, O–Cs 4.1 per nm² at 2.77–3.41 Å", "structure": {"cell_A": [[4.801, 6.79, 0.0], [-9.603, 6.79, 0.0], [0.0, 0.0, 53.76]], "symbols": "F Cs Pb F F F Cs Pb F F F Cs Pb F F F Cs Pb F F F Cs Pb F F F Cs Pb F F F Cs Pb F F F Cs Pb F F F Cs Pb F F F Cs Pb F F F Cs Pb F F F Cs Pb F F F Cs Pb F F F Cs Pb F F F Cs Pb F F F Cs Pb F F F Cs Pb F F F Cs Pb F F O O Pb Pb Zr Ti O O O O O O Pb Pb Zr Ti O O O O O O Pb Pb Zr Ti O O O O O O Pb Pb Zr Ti O O O O O O Pb Pb Zr Ti O O O O O O Pb Pb Zr Ti O O O O O O Pb Pb Zr Ti O O O O O O Pb Pb Zr Ti O O O O O O Pb Pb Zr Ti O O O O O O Pb Pb Zr Ti O O O O O O Pb Pb Zr Ti O O O O O O Pb Pb Zr Ti O O O O O O Pb Pb Zr Ti O O O O O O Pb Pb Zr Ti O O O O", "substrate_atoms": 90, "positions_from_the_learned_potential_A": [[-2.4, 9.16, 7.34], [-4.8, 10.35, 8.36], [-2.41, 7.04, 8.06], [-4.8, 7.16, 8.45], [-7.22, 5.19, 9.77], [-2.4, 8.14, 9.98], [-4.8, 6.81, 11.5], [-2.39, 10.22, 11.45], [-4.78, 10.28, 11.66], [-2.4, 8.49, 13.14], [-2.4, 11.88, 13.14], [-4.8, 10.19, 14.84], [-2.4, 6.79, 14.84], [-4.8, 6.79, 14.84], [-2.4, 11.88, 16.54], [-2.4, 8.49, 16.54], [-4.8, 6.79, 18.23], [-2.4, 10.19, 18.23], [-4.8, 10.19, 18.23], [-2.4, 8.49, 19.93], [-2.4, 11.88, 19.93], [-4.83, 10.12, 21.41], [-2.41, 6.78, 21.62], [-4.81, 6.77, 21.28], [-6.79, 4.86, 23.6], [-2.42, 8.66, 23.38], [-4.83, 6.79, 24.9], [-2.69, 10.19, 25.11], [-4.74, 10.65, 24.31], [-7.35, 5.43, 26.54], [-7.2, 9.16, 7.34], [-0.0, 3.56, 8.36], [-7.21, 7.04, 8.06], [0.0, 0.37, 8.45], [2.39, 5.19, 9.77], [-7.2, 8.14, 9.98], [0.0, 0.02, 11.5], [2.41, 3.43, 11.45], [0.02, 3.49, 11.66], [-7.2, 8.49, 13.14], [2.4, 5.09, 13.14], [-0.0, 3.4, 14.84], [-7.2, 6.79, 14.84], [0.0, 0.0, 14.84], [2.4, 5.09, 16.54], [-7.2, 8.49, 16.54], [0.0, 0.0, 18.23], [2.4, 3.4, 18.23], [-0.0, 3.4, 18.23], [-7.2, 8.49, 19.93], [2.4, 5.09, 19.93], [-0.14, 3.41, 21.52], [-7.16, 6.79, 21.56], [-4.8, 13.57, 21.26], [2.37, 4.61, 22.75], [-6.75, 8.42, 23.3], [-9.46, 6.88, 24.39], [-7.1, 10.22, 24.9], [-0.06, 2.97, 24.5], [2.51, 5.74, 25.41], [-2.4, 2.37, 7.34], [-4.8, 3.56, 8.36], [2.4, 7.04, 8.06], [0.0, 7.16, 8.45], [-2.42, 5.19, 9.77], [2.4, 8.14, 9.98], [0.0, 6.81, 11.5], [-2.39, 3.43, 11.45], [-4.78, 3.49, 11.66], [2.4, 8.49, 13.14], [-2.4, 5.09, 13.14], [0.0, 10.19, 14.84], [2.4, 6.79, 14.84], [-0.0, 6.79, 14.84], [-2.4, 5.09, 16.54], [2.4, 8.49, 16.54], [-0.0, 6.79, 18.23], [-2.4, 3.4, 18.23], [0.0, 10.19, 18.23], [2.4, 8.49, 19.93], [-2.4, 5.09, 19.93], [-4.72, 3.39, 21.59], [2.38, 6.71, 21.64], [0.02, 6.64, 21.4], [-2.69, 5.05, 23.22], [-2.68, 1.99, 23.47], [-0.03, 7.12, 24.88], [-2.13, 3.49, 25.24], [-0.17, 10.12, 26.67], [-2.49, 6.71, 26.83], [-2.04, 11.45, 46.12], [-2.15, 6.35, 46.42], [-2.14, 9.42, 45.03], [-4.2, 5.85, 45.45], [1.47, 9.08, 45.12], [-1.22, 6.19, 44.96], [-7.54, 7.59, 45.0], [-0.1, 7.68, 45.06], [-2.52, 6.68, 43.74], [-5.0, 8.32, 43.86], [-2.6, 11.89, 43.42], [-0.37, 10.22, 43.8], [-2.14, 4.22, 42.45], [0.34, 7.59, 42.17], [-3.64, 7.63, 42.27], [-5.92, 4.27, 42.32], [-2.65, 9.39, 42.36], [-5.0, 5.87, 42.27], [-2.57, 11.74, 40.93], [-0.25, 10.14, 40.88], [-2.57, 6.65, 40.83], [-5.05, 8.44, 40.88], [-2.15, 9.49, 39.48], [-4.47, 5.94, 39.48], [-3.58, 2.57, 39.48], [-1.16, 5.97, 39.48], [-7.39, 7.69, 39.48], [-0.23, 7.58, 39.48], [-2.57, 6.65, 38.12], [-5.05, 8.44, 38.07], [-2.57, 11.74, 38.01], [-0.25, 10.14, 38.07], [-2.15, 4.4, 36.67], [0.33, 7.63, 36.66], [-3.58, 7.66, 36.66], [-5.96, 4.27, 36.66], [-2.59, 9.39, 36.66], [-5.03, 5.88, 36.66], [-2.57, 11.74, 35.31], [-0.25, 10.14, 35.26], [-2.57, 6.65, 35.2], [-5.05, 8.44, 35.25], [-2.15, 9.49, 33.85], [-4.47, 5.94, 33.85], [-3.58, 2.57, 33.85], [-1.16, 5.97, 33.85], [-7.39, 7.69, 33.85], [-0.23, 7.58, 33.85], [-2.57, 6.65, 32.49], [-5.05, 8.44, 32.44], [-2.55, 11.73, 32.41], [-0.28, 10.16, 32.44], [-2.08, 4.23, 31.09], [0.33, 7.49, 31.02], [-3.64, 7.67, 31.12], [-6.0, 4.25, 31.03], [-2.58, 9.4, 30.91], [-4.98, 5.87, 30.96], [-2.54, 11.94, 29.8], [-0.33, 10.24, 29.54], [-2.69, 6.84, 29.48], [-5.03, 8.39, 29.59], [-2.2, 8.95, 28.49], [-4.52, 5.8, 28.5], [1.14, 9.29, 28.21], [-5.96, 9.47, 28.4], [-7.52, 7.78, 28.56], [-0.29, 7.63, 28.27], [-5.92, 9.1, 26.67], [2.19, 8.52, 26.71], [2.76, 8.05, 46.12], [-6.95, 9.75, 46.42], [2.66, 6.03, 45.03], [0.6, 2.46, 45.45], [-3.33, 12.48, 45.12], [-6.02, 9.58, 44.96], [-2.74, 4.2, 45.0], [-4.9, 11.07, 45.06], [2.28, 3.28, 43.74], [-0.2, 4.92, 43.86], [2.2, 8.5, 43.42], [4.43, 6.82, 43.8], [-6.94, 7.61, 42.45], [-4.46, 10.98, 42.17], [1.16, 4.24, 42.27], [-1.11, 0.87, 42.32], [2.16, 5.99, 42.36], [-0.2, 2.48, 42.27], [2.23, 8.35, 40.93], [4.55, 6.75, 40.88], [2.23, 3.26, 40.83], [-0.25, 5.05, 40.88], [2.66, 6.1, 39.48], [0.33, 2.54, 39.48], [-8.38, 5.96, 39.48], [-5.96, 9.37, 39.48], [-2.59, 4.3, 39.48], [-5.03, 10.97, 39.48], [2.23, 3.25, 38.12], [-0.25, 5.05, 38.07], [2.23, 8.35, 38.01], [4.55, 6.75, 38.07], [-6.95, 7.79, 36.67], [-4.47, 11.03, 36.66], [1.22, 4.27, 36.66], [-1.16, 0.88, 36.66], [2.21, 6.0, 36.66], [-0.23, 2.48, 36.66], [2.23, 8.35, 35.31], [4.55, 6.75, 35.26], [2.23, 3.26, 35.2], [-0.25, 5.05, 35.25], [2.66, 6.1, 33.85], [0.33, 2.54, 33.85], [-8.38, 5.96, 33.85], [-5.96, 9.37, 33.85], [-2.59, 4.3, 33.85], [-5.03, 10.97, 33.85], [2.23, 3.25, 32.49], [-0.25, 5.05, 32.44], [2.24, 8.43, 32.37], [4.53, 6.79, 32.5], [-7.02, 7.51, 30.93], [-4.5, 11.11, 30.97], [1.26, 4.25, 30.99], [3.62, 7.61, 31.02], [2.19, 6.03, 31.14], [-0.21, 2.5, 30.9], [2.24, 8.36, 29.64], [4.6, 6.69, 29.8], [2.2, 3.54, 29.33], [-0.3, 5.12, 29.73], [2.55, 6.35, 27.68], [0.18, 2.34, 28.31], [-3.67, 12.77, 28.23], [-1.17, 5.77, 28.17], [-2.69, 4.35, 28.31], [-4.82, 10.98, 28.39], [-0.3, 4.96, 26.92], [-0.19, 0.2, 27.13]], "relaxed_positions_A": [[-2.4, 9.16, 7.34], [-4.8, 10.35, 8.36], [-2.41, 7.04, 8.06], [-4.8, 7.16, 8.45], [-7.22, 5.19, 9.77], [-2.4, 8.14, 9.98], [-4.8, 6.81, 11.5], [-2.39, 10.22, 11.45], [-4.78, 10.28, 11.66], [-2.4, 8.49, 13.14], [-2.4, 11.88, 13.14], [-4.8, 10.19, 14.84], [-2.4, 6.79, 14.84], [-4.8, 6.79, 14.84], [-2.4, 11.88, 16.54], [-2.4, 8.49, 16.54], [-4.8, 6.79, 18.23], [-2.4, 10.19, 18.23], [-4.8, 10.19, 18.23], [-2.4, 8.49, 19.93], [-2.4, 11.88, 19.93], [-4.82, 10.13, 21.41], [-2.42, 6.77, 21.62], [-4.82, 6.75, 21.25], [-6.82, 4.83, 23.58], [-2.47, 8.66, 23.37], [-4.85, 6.77, 24.88], [-2.74, 10.18, 25.11], [-4.76, 10.68, 24.3], [-7.38, 5.45, 26.49], [-7.2, 9.16, 7.34], [-0.0, 3.56, 8.36], [-7.21, 7.04, 8.06], [0.0, 0.37, 8.45], [2.39, 5.19, 9.77], [-7.2, 8.14, 9.98], [0.0, 0.02, 11.5], [2.41, 3.43, 11.45], [0.02, 3.49, 11.66], [-7.2, 8.49, 13.14], [2.4, 5.09, 13.14], [0.0, 3.4, 14.84], [-7.2, 6.79, 14.84], [0.0, 0.0, 14.84], [2.4, 5.09, 16.54], [-7.2, 8.49, 16.54], [0.0, 0.0, 18.23], [2.4, 3.4, 18.23], [0.0, 3.4, 18.23], [-7.2, 8.49, 19.93], [2.4, 5.09, 19.93], [-0.12, 3.39, 21.51], [-7.16, 6.79, 21.55], [-4.81, 13.57, 21.23], [2.37, 4.6, 22.73], [-6.72, 8.44, 23.27], [-9.48, 6.89, 24.37], [-7.12, 10.23, 24.87], [-0.07, 2.97, 24.46], [2.51, 5.75, 25.39], [-2.4, 2.37, 7.34], [-4.8, 3.56, 8.36], [2.4, 7.04, 8.06], [0.0, 7.16, 8.45], [-2.42, 5.19, 9.77], [2.4, 8.14, 9.98], [0.0, 6.81, 11.5], [-2.39, 3.43, 11.45], [-4.78, 3.49, 11.66], [2.4, 8.49, 13.14], [-2.4, 5.09, 13.14], [0.0, 10.19, 14.84], [2.4, 6.79, 14.84], [0.0, 6.79, 14.84], [-2.4, 5.09, 16.54], [2.4, 8.49, 16.54], [0.0, 6.79, 18.23], [-2.4, 3.4, 18.23], [0.0, 10.19, 18.23], [2.4, 8.49, 19.93], [-2.4, 5.09, 19.93], [-4.72, 3.37, 21.59], [2.38, 6.71, 21.63], [0.01, 6.62, 21.35], [-2.72, 5.04, 23.2], [-2.68, 2.01, 23.48], [-0.03, 7.14, 24.88], [-2.12, 3.51, 25.22], [-0.16, 10.11, 26.65], [-2.48, 6.72, 26.8], [-2.03, 11.44, 46.09], [-2.14, 6.35, 46.39], [-2.13, 9.42, 45.0], [-4.19, 5.85, 45.42], [1.49, 9.08, 45.09], [-1.21, 6.18, 44.93], [-7.53, 7.59, 44.97], [-0.08, 7.68, 45.04], [-2.51, 6.67, 43.71], [-4.99, 8.32, 43.83], [-2.59, 11.89, 43.39], [-0.36, 10.21, 43.77], [-2.13, 4.21, 42.42], [0.35, 7.58, 42.14], [-3.63, 7.63, 42.25], [-5.9, 4.27, 42.29], [-2.63, 9.38, 42.33], [-4.99, 5.87, 42.24], [-2.56, 11.74, 40.91], [-0.24, 10.14, 40.86], [-2.56, 6.65, 40.8], [-5.04, 8.44, 40.85], [-2.14, 9.49, 39.45], [-4.46, 5.93, 39.45], [-3.57, 2.57, 39.45], [-1.15, 5.97, 39.45], [-7.38, 7.69, 39.45], [-0.22, 7.57, 39.45], [-2.56, 6.65, 38.09], [-5.04, 8.44, 38.04], [-2.56, 11.74, 37.99], [-0.24, 10.14, 38.04], [-2.14, 4.39, 36.64], [0.34, 7.63, 36.63], [-3.57, 7.66, 36.63], [-5.95, 4.27, 36.63], [-2.58, 9.39, 36.63], [-5.02, 5.87, 36.63], [-2.56, 11.74, 35.28], [-0.24, 10.14, 35.23], [-2.56, 6.65, 35.17], [-5.04, 8.44, 35.22], [-2.14, 9.49, 33.82], [-4.46, 5.93, 33.82], [-3.57, 2.57, 33.82], [-1.15, 5.97, 33.82], [-7.38, 7.69, 33.82], [-0.22, 7.57, 33.82], [-2.56, 6.65, 32.46], [-5.04, 8.44, 32.41], [-2.54, 11.73, 32.37], [-0.27, 10.16, 32.41], [-2.08, 4.22, 31.07], [0.33, 7.47, 30.98], [-3.63, 7.67, 31.1], [-6.0, 4.24, 31.0], [-2.56, 9.39, 30.88], [-4.97, 5.86, 30.92], [-2.53, 11.94, 29.76], [-0.32, 10.23, 29.51], [-2.67, 6.84, 29.46], [-5.0, 8.39, 29.55], [-2.19, 8.97, 28.45], [-4.52, 5.81, 28.47], [1.15, 9.29, 28.19], [-5.95, 9.47, 28.36], [-7.5, 7.79, 28.54], [-0.28, 7.62, 28.25], [-5.91, 9.1, 26.64], [2.19, 8.52, 26.68], [2.77, 8.05, 46.09], [-6.94, 9.74, 46.39], [2.67, 6.02, 45.0], [0.61, 2.45, 45.42], [-3.32, 12.47, 45.09], [-6.01, 9.58, 44.93], [-2.73, 4.19, 44.97], [-4.89, 11.07, 45.04], [2.29, 3.28, 43.71], [-0.19, 4.92, 43.83], [2.21, 8.49, 43.39], [4.44, 6.82, 43.77], [-6.93, 7.61, 42.42], [-4.45, 10.98, 42.14], [1.17, 4.23, 42.25], [-1.1, 0.87, 42.29], [2.17, 5.99, 42.33], [-0.19, 2.47, 42.24], [2.24, 8.34, 40.91], [4.56, 6.74, 40.86], [2.24, 3.25, 40.8], [-0.24, 5.05, 40.85], [2.67, 6.09, 39.45], [0.34, 2.54, 39.45], [-8.37, 5.96, 39.45], [-5.95, 9.36, 39.45], [-2.58, 4.29, 39.45], [-5.02, 10.97, 39.45], [2.24, 3.25, 38.09], [-0.24, 5.04, 38.04], [2.24, 8.35, 37.99], [4.56, 6.74, 38.04], [-6.94, 7.79, 36.64], [-4.46, 11.02, 36.63], [1.23, 4.26, 36.63], [-1.15, 0.88, 36.63], [2.22, 5.99, 36.63], [-0.22, 2.48, 36.63], [2.24, 8.34, 35.28], [4.56, 6.74, 35.23], [2.24, 3.25, 35.17], [-0.24, 5.05, 35.22], [2.67, 6.09, 33.82], [0.34, 2.54, 33.82], [-8.37, 5.96, 33.82], [-5.95, 9.36, 33.82], [-2.58, 4.29, 33.82], [-5.02, 10.97, 33.82], [2.24, 3.25, 32.46], [-0.24, 5.04, 32.41], [2.25, 8.43, 32.33], [4.54, 6.8, 32.48], [-7.02, 7.51, 30.9], [-4.5, 11.12, 30.93], [1.27, 4.24, 30.97], [3.62, 7.61, 31.0], [2.2, 6.02, 31.11], [-0.2, 2.49, 30.87], [2.27, 8.34, 29.6], [4.63, 6.68, 29.79], [2.21, 3.54, 29.31], [-0.29, 5.13, 29.7], [2.56, 6.34, 27.67], [0.19, 2.35, 28.29], [-3.65, 12.77, 28.2], [-1.16, 5.78, 28.15], [-2.68, 4.35, 28.3], [-4.81, 10.99, 28.37], [-0.31, 4.96, 26.9], [-0.19, 0.2, 27.12]], "largest_force_eV_per_A": 0.051}, "notes_on_the_results": {"warnings": ["CsPbF₃'s bare levels, and so the dipole, are those of its partly filled plane, and may be far from a real surface's. So may the line-up, where the crystals hardly bond.", "In the slab of Pb₂ZrTiO₆, the elements' potentials have shifted from the bulk's by amounts that differ by 0.34 eV, and their mean places its edges.", "Pb₂ZrTiO₆'s bare levels, and so the dipole, are those of its partly filled plane, and may be far from a real surface's. So may the line-up, where the crystals hardly bond.", "The joined cell has rearranged, moving an atom of F in CsPbF₃ by 1.6 Å and an atom of O in Pb₂ZrTiO₆ by 2.9 Å, and another search could end elsewhere.", "The crystals have begun to react or mix, and the values include that. These atoms have lost at least half of their shortest bonds to their own crystal, and are bonded to the other: 1 F of CsPbF₃ (from Pb to Zr) and 1 F of CsPbF₃ (from Pb to Ti).", "Alone, the slab of CsPbF₃ has rearranged, moving an atom of F by 1.3 Å. Its bare levels are that slab's, and the work is measured against it.", "In the joined cell, through much of the slab of CsPbF₃, some distances between neighbours have changed by about 0.5 Å beyond any strain, so it may no longer have the structure that is named.", "Alone, the slab of Pb₂ZrTiO₆ has rearranged, moving an atom of O by 2.9 Å. Its bare levels are that slab's, and the work is measured against it.", "In the joined cell, through much of the slab of Pb₂ZrTiO₆, some distances between neighbours have changed by about 0.4 Å beyond any strain, so it may no longer have the structure that is named.", "The joined cell is the search's own, and wasn't started again from the lower bare film, so it may not be the lowest. A lower one would have a higher work, and could have another line-up and dipole.", "The comparison with measurements had each search's own bare slabs and joined cell, so it doesn't test a work that is found this way.", "The comparison with measurements had no search of the whole zone, and took every spin–orbit shift from r²SCAN, so it doesn't test how the edges of CsPbF₃ and Pb₂ZrTiO₆ are found here."]}, "run_times": ["structure search with the learned potential PET-MAD and D3 (230 atoms): 992 s on 16 vCPUs (AMD EPYC).", "r²SCAN+rVV10 potentials and edges of a bulk crystal in our DFT code, 2 runs (5 to 10 atoms): 5 to 7 s each on 16 vCPUs (AMD EPYC).", "HSE06 band edges of a bulk crystal in our DFT code, 2 runs (5 to 10 atoms): 5 to 39 s each on 16 vCPUs (AMD EPYC, Intel Xeon).", "r²SCAN+rVV10 relaxation of a slab in our DFT code, 3 runs (90 to 230 atoms): 67 to 1,103 s each on 16 vCPUs (AMD EPYC, Intel Xeon).", "r²SCAN+rVV10 single point of a slab in our DFT code, 3 runs (90 to 230 atoms): 50 to 700 s each on 16 vCPUs (AMD EPYC, Intel Xeon).", "r²SCAN+rVV10 relaxation of the film that starts from the table's slab in our DFT code (140 atoms): 213 s on 16 vCPUs (Intel Xeon).", "r²SCAN+rVV10 single point of the film that starts from the table's slab in our DFT code (140 atoms): 148 s on 16 vCPUs (Intel Xeon).", "HSE06 band edges of CsPbF₃, at listed points and over the zone, in our DFT code (5 atoms): 9 s on 16 vCPUs (AMD EPYC).", "HSE06 band edges of CsPbF₃ over the zone, without and with spin–orbit coupling, each started from r²SCAN, in our DFT code (5 atoms): 24 s on 16 vCPUs (Intel Xeon).", "HSE06 band edges of Pb₂ZrTiO₆, at listed points and over the zone, in our DFT code (10 atoms): 21 s on 16 vCPUs (AMD EPYC).", "HSE06 band edges of Pb₂ZrTiO₆ over the zone, without and with spin–orbit coupling, each started from r²SCAN, in our DFT code (10 atoms): 351 s on 16 vCPUs (Intel Xeon)."]}